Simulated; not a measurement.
{"property": "cleavage with guests", "host": "Cu", "host_structure": "fcc", "plane": "(1 1 1)", "guest": "Ag on Cu sites", "coverage": "9.04 per nm², which is 1 in 2 of the plane's own cells", "series": ["The cleavage of fcc Cu on (1 1 1), with guests on Cu sites, 1 in 2 cells", "The cleavage of fcc Cu on (1 1 1), with Ag on Cu sites"], "definition": "The guests lie in an ordered sheet at the cut. The work of separation is the energy to part the crystal at a cut, per unit area, and so is the sum of the two new faces' energies. The rigid one moves the two sides apart with no atom relaxed, and the traction is its slope with the opening. The relaxed work's change for each guest is the guest's energy on the new face less that in the crystal, which is the segregation energy in Rice and Wang's theory of embrittlement. A negative one weakens the crystal. The number of guests is fixed, as in a fast fracture, and every cell is neutral. The relaxed work takes them from their lowest form in the crystal to their lowest on a face, and the rigid one parts the crystal as it has relaxed around them. The rigid values are those of one cut. The cut one layer further along, or one that leaves the guests on the other half, can be weaker. Other defects of the same atoms in the crystal, such as an interstitial guest beside a vacancy, weren't searched, and may be lower. The z axis is the plane's normal, so a slab's upper face is (1 1 1).", "method": "r²SCAN in VASP 6.6.1 (a patched build), on 14 sites that are 14.4 Å thick, in a cell of 2.53 × 4.38 Å, with about 12.5 Å of vacuum once they're apart. The learned potential PET-MAD ranked the plane's cuts, of which r²SCAN's lowest was taken, and searched the clean faces for a reconstruction in this cell. It then relaxed the guest from the faces' outermost Cu sites, and from each sort of Cu site in the crystal, in 22 relaxations. r²SCAN relaxed the lowest forms, and every value and structure here is DFT's. In the crystal the plane's lattice and the cell's lean were held, and its height relaxed on the coarser mesh, so the traction at no opening isn't quite zero. The guest was given no moment of its own in its relaxations. Proposed forms in which a layer peels off, or a whole dense plane of a clean face slides onto other sites, were left out, since in a metastable crystal they begin another phase. The slab's middle, with 2 of its atoms, was held as in the crystal. The rest was relaxed on 72 k-points, and the energy is on 216 k-points, with Methfessel–Paxton smearing of 0.3 eV and, where its faces differ, a dipole correction. A relaxation had that only if the slab has a gap and its two vacuum levels differ by over 1 eV. The closed cell has the same points in the plane, and its cut was opened by lengthening its third vector, with fewer points along that as it opens, which can move the curve's tail by up to 3% of the work. All values are from plane waves to 600 eV and the PAW datasets Cu_GW and Ag_sv_GW. Stresses were corrected for the basis's Pulay stress. The clean cells were run without spin. PBEsol, RPBE and r²SCAN+rVV10 repeated the key energies, and the traction at r²SCAN's peak, as single points on its structures, strained to their own lattices, but for r²SCAN+rVV10, which is on r²SCAN's. The other functionals had the starting moments of r²SCAN's magnetic states, and tried no others. Bader's charges are from critic2. Neighbours are listed out to 3.08 Å, or to 1.22 times the nearest one's distance if that is more, and gaps are those on the k-mesh. There is no spin–orbit coupling, zero-point motion or temperature.", "known_errors": "On the cases calculated so far, the main method missed its check against published measurements, most of them taken from abstracts or at second hand: against solutes' measured enthalpies of segregation to elements' surfaces, the sign was right in 63 of 69. The size was off by 85% (0.33 eV) at the median of 30, and typically 1.7 times the measured one, and the order was right in 87% of the pairs whose measurements differ by over 30%. In a few tests, a finer k-mesh, a thicker slab or single points in a second code, our DFT code, moved a guest's change in the relaxed work by about 0.01 eV, or under 1% of its cell's work. A harder search of 9 random cases moved none by over 0.01 eV. Those forms are included, but a face, or a guest on a site, may have a lower one too. The changes in the rigid work and the traction depend far more on the guest's form, and on how it lies to the cut: with N in AlN, two equally low forms give the first as 0.0 and −1.0 eV. ", "change_in_the_relaxed_work_eV_per_guest": {"r2SCAN": -0.5, "PBEsol": -0.45, "RPBE": -0.41, "r2SCAN+rVV10": -0.48}, "agreement_on_that_change": "The methods agree on the sign. They span 0.09 eV, or 20% of their mean size.", "change_in_the_relaxed_work_percent": {"r2SCAN": -23.0, "PBEsol": -19.9, "RPBE": -25.6, "r2SCAN+rVV10": -18.8}, "change_in_the_rigid_work_eV_per_guest": {"r2SCAN": -0.41, "PBEsol": -0.38, "RPBE": -0.34, "r2SCAN+rVV10": -0.4}, "change_in_the_peak_traction_percent": {"r2SCAN": -20.1, "PBEsol": -15.4, "RPBE": -19.1, "r2SCAN+rVV10": -18.1}, "agreement_on_the_traction's_change": "The methods agree on the sign. They span 4.7 percentage points, or 26% of their mean size.", "relaxed_work_of_separation_J_per_m2": {"with_guests": {"r2SCAN": 2.42, "PBEsol": 2.63, "RPBE": 1.657, "r2SCAN+rVV10": 3.03}, "clean": {"r2SCAN": 3.14, "PBEsol": 3.29, "RPBE": 2.23, "r2SCAN+rVV10": 3.73}}, "peak_traction_GPa": {"with_guests": {"r2SCAN": 17.8, "PBEsol": 20.0, "RPBE": 14.0, "r2SCAN+rVV10": 19.7}, "clean": {"r2SCAN": 22.2, "PBEsol": 23.6, "RPBE": 17.3, "r2SCAN+rVV10": 24.1}}, "cut": {"bonds_broken_in_the_cell": "6 Cu–Cu of 2.53 Å", "outermost_atoms": "2 Cu on both faces", "gap_between_its_atomic_planes_ang": 2.06}, "perfect_crystal_r2SCAN": {"space_group": "Fm-3m (225)", "conventional_cell_to_which_the_indices_refer": {"a_ang": 3.573}, "atoms": [{"element": "Cu", "neighbours_ang": "12 Cu at 2.527", "bader_charge_e": 0.0}]}, "guest_in_the_crystal_r2SCAN": {"distance_from_the_cut's_middle_ang": 1.11, "neighbours_ang": "4 Cu at 2.527, 2 Ag at 2.527, 2 Cu at 2.652, 4 Cu at 2.684", "bader_charge_e": -0.12, "expansion_along_the_normal_ang": 0.31, "starts_on_the_coarser_mesh": [{"start": "one of the search's", "ended": "as the one given"}], "structure": {"cell_ang": [[2.527, 0.0, 0.0], [0.0, 4.376, 0.0], [-1.263, 0.729, 14.752]], "atoms_ang": ["Cu 1.263 0.735 1.198", "Cu 2.527 1.456 3.238", "Cu 3.790 2.187 5.292", "Cu 5.053 2.919 7.352", "Cu 6.317 3.649 9.406", "Cu 7.580 4.371 11.446", "Cu 2.527 2.890 1.142", "Cu 3.790 3.637 3.219", "Cu 5.053 4.373 5.287", "Cu 6.317 5.109 7.357", "Cu 7.580 5.846 9.425", "Cu 8.844 6.593 11.502", "Cu 10.107 7.294 13.698", "Ag 8.844 5.106 13.698"]}}, "guest_on_a_face_r2SCAN": {"face": "upper", "height_over_the_host's_outermost_atom_ang": 0.41, "neighbours_ang": "2 Ag at 2.527, 4 Cu at 2.561, 2 Cu at 2.816, 1 Cu at 2.841", "bader_charge_e": -0.08, "work_function_eV": {"upper_face": 4.76, "lower_face": 4.85}, "starts_on_the_coarser_mesh": [{"start": "one of the search's", "ended": "as the one given"}], "structure": {"cell_ang": [[2.527, 0.0, 0.0], [0.0, 4.376, 0.0], [0.0, 0.0, 24.9]], "atoms_ang": ["Cu 1.264 0.725 6.288", "Cu 2.527 1.456 8.331", "Cu 3.790 2.187 10.381", "Cu 5.054 2.918 12.439", "Cu 6.317 3.650 14.496", "Cu 7.581 4.387 16.553", "Cu 2.527 2.914 6.289", "Cu 3.790 3.644 8.332", "Cu 5.054 4.375 10.381", "Cu 6.317 5.106 12.439", "Cu 7.581 5.834 14.490", "Cu 8.844 6.561 16.532", "Cu 10.107 7.286 18.552", "Ag 8.844 5.098 18.967"]}}, "clean_slab_r2SCAN": {"work_function_eV": 4.84, "largest_move_from_the_crystal's_sites_ang": 0.03}, "rigid_opening_with_guests_r2SCAN": {"columns": ["opening_ang", "energy_J_per_m2", "traction_GPa"], "rows": ["0 | 0.0 | 0.17", "0.25 | 0.229 | 15.1", "0.45 | 0.566 | 17.8", "0.65 | 0.916 | 17.0", "0.9 | 1.309 | 14.4", "1.4 | 1.88 | 8.76", "2.2 | 2.338 | 3.32", "apart | 2.564 | –"]}, "rigid_opening_clean_r2SCAN": {"columns": ["opening_ang", "energy_J_per_m2", "traction_GPa"], "rows": ["0 | 0.0 | -0.06", "0.25 | 0.278 | 18.6", "0.45 | 0.699 | 22.2", "0.65 | 1.139 | 21.2", "0.9 | 1.627 | 17.7", "1.4 | 2.323 | 10.6", "2.2 | 2.87 | 4.18", "apart | 3.151 | –"]}, "run_times": ["r²SCAN relaxation of the crystal, in VASP (1 atoms): 227 s on 16 vCPUs (AMD EPYC).", "a search of cuts and their faces on the learned potential PET-MAD (7 atoms): 66 s on 16 vCPUs (Intel Xeon).", "r²SCAN relaxation of a slab, in VASP, 3 runs (7 to 14 atoms): 104 to 272 s each on 16 vCPUs (AMD EPYC).", "r²SCAN relaxation of a slab, from a shake, in VASP, 2 runs (7 to 14 atoms): 236 to 583 s each on 16 vCPUs (AMD EPYC).", "a search of faces in a wider cell on the learned potential PET-MAD (14 atoms): 86 s on 16 vCPUs (Intel Xeon).", "a search of a guest's sites on the learned potential PET-MAD (14 atoms): 65 s on 16 vCPUs (AMD EPYC).", "r²SCAN single point of the closed cell, in VASP, 3 runs (14 atoms): 194 to 906 s each on 16 vCPUs (AMD EPYC, Intel Xeon).", "r²SCAN single point of a slab, in VASP, 4 runs (14 atoms): 436 to 810 s each on 16 vCPUs (AMD EPYC, Intel Xeon).", "r²SCAN single point of a partly opened cut, in VASP, 12 runs (14 atoms): 543 to 1,259 s each on 16 vCPUs (AMD EPYC, Intel Xeon).", "PBEsol relaxation of the crystal, in VASP (1 atoms): 38 s on 16 vCPUs (AMD EPYC).", "PBEsol single point of the closed cell, in VASP, 2 runs (14 atoms): 347 to 609 s each on 16 vCPUs (AMD EPYC).", "PBEsol single point of a slab, in VASP, 4 runs (14 atoms): 268 to 476 s each on 16 vCPUs (AMD EPYC, Intel Xeon).", "PBEsol single point of a partly opened cut, in VASP, 2 runs (14 atoms): 366 to 470 s each on 16 vCPUs (AMD EPYC, Intel Xeon).", "RPBE relaxation of the crystal, in VASP (1 atoms): 43 s on 16 vCPUs (AMD EPYC).", "RPBE single point of the closed cell, in VASP, 2 runs (14 atoms): 603 to 704 s each on 16 vCPUs (AMD EPYC, Intel Xeon).", "RPBE single point of a slab, in VASP, 4 runs (14 atoms): 332 to 545 s each on 16 vCPUs (AMD EPYC, Intel Xeon).", "RPBE single point of a partly opened cut, in VASP, 2 runs (14 atoms): 465 to 775 s each on 16 vCPUs (AMD EPYC).", "r²SCAN+rVV10 single point of the closed cell, in VASP, 2 runs (14 atoms): 697 to 778 s each on 16 vCPUs (AMD EPYC).", "r²SCAN+rVV10 single point of a slab, in VASP, 4 runs (14 atoms): 499 to 712 s each on 16 vCPUs (AMD EPYC).", "r²SCAN+rVV10 single point of a partly opened cut, in VASP, 2 runs (14 atoms): 1,044 to 1,366 s each on 16 vCPUs (AMD EPYC, Intel Xeon).", "r²SCAN relaxation of the crystal with its guest, in VASP (14 atoms): 684 s on 16 vCPUs (AMD EPYC)."]}